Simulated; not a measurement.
{"formula": "Au2SiS3", "space_group": "Pnnm", "property": "orbital make-up of the electronic states", "method": {"name": "r²SCAN+rVV10, with Löwdin's projections of the states", "program": "our DFT code", "known_error": "In our tests on 61 crystals, our DFT code and VASP agreed within 0.05 eV on a centre and 1 point on a share nine times in ten, but another choice of orbitals often changes a share by 10 to 60% of itself, and typically moves a centre by 0.1 eV, or by 0.3 for an early metal's d and 0.7 for a metal's p."}, "notes": ["Our DFT code projects the states on free atoms' orbitals, made orthogonal by Löwdin's method, and our own script averages over energy, so counts and shares are approximate.", "A shell's centre is the mean energy of the middle 80% of its filled states, over all its element's atoms, and its marks are the means around their 10% and 90% points. Its count includes its share of the bonds, so a formally empty shell has one too.", "Energies are from the valence-band top, and states are counted down to −12 eV, or −17 for Si 3p and S 3p. A shell may have gaps between its marks, so its centre is a mean and needn't be a level. Weight in a distant band can pull a mark far out, and the centre too.", "The shares of the highest filled and the lowest empty state are means over any states that are degenerate with them. Those within 0.3 eV can differ, since a flatter band nearby can outweigh that state.", "These states are calculated without spin–orbit coupling, which would split Au 5d.", "The remaining notes are on the crystal's structure and ground state.", "The gap in r²SCAN+rVV10 is typically 20 to 30% too narrow, by our tests.", "With spin–orbit coupling a gap in r²SCAN+rVV10 is usually too narrow, so it needn't be nearer the real one than the gap without."], "caution": "Some of these results are doubtful; see the notes after them.", "structure": {"cell": {"a": 5.978, "b": 7.781, "c": 11.595}, "sites": [["Au", "4e", 0, 0, 0.1269], ["Au", "4f", 0, 0.5, 0.3492], ["Si", "4g", 0.3685, 0.3475, 0], ["S", "4g", 0.2754, 0.6144, 0], ["S", "8h", 0.2491, 0.7286, 0.3442]], "relaxed_in": "r²SCAN+rVV10", "starting_structure": "a guess, made by putting other elements into another crystal's structure, and relaxing or resizing it with learned potentials"}, "values": {"filled_shells": {"Au 5d": {"electrons_per_atom": 9.6, "centre_eV": -3.43, "lower_mark_eV": -5.5, "upper_mark_eV": -1.9}, "Si 3p": {"electrons_per_atom": 2.2, "centre_eV": null, "lower_mark_eV": null, "upper_mark_eV": -3.0}, "S 3p": {"electrons_per_atom": 4.6, "centre_eV": -3.97, "lower_mark_eV": -7.1, "upper_mark_eV": -1.5}}, "shares_within_0.3_eV_of_the_valence_band_top_percent": {"Au 5d": 46, "S 3p": 38, "Si 3p": 1, "the rest": 15}, "shares_within_0.3_eV_of_the_conduction_band_bottom_percent": {"S 3p": 30, "Si 3p": 12, "Au 5d": 5, "the rest": 53}, "shares_of_the_highest_filled_state_percent": {"Au 5d": 46, "S 3p": 40, "Si 3p": 1, "the rest": 13}, "shares_of_the_lowest_empty_state_percent": {"S 3p": 26, "Si 3p": 10, "Au 5d": 4, "the rest": 60}}, "ground_state": {"method": "r²SCAN+rVV10", "program": "our DFT code", "energy_above_hull_meV_per_atom": 60, "magnetic_order": "none"}, "notes_on_the_results": {"notes": ["Part of Si 3p lies far down, among the s bands, which pull its lower mark down to −14.4 eV, and can pull its centre too, which comes out at −7.78 eV, so neither is given as a value.", "The rest of the states lies in shells that aren't named, such as most elements' outer s, or in no orbital, as between the atoms. At the conduction-band bottom it is so large that the named shells are a poor description. Most metals' empty p shells aren't projected on, so their neighbours' counts and shares take in part of that weight.", "The remaining notes are on the crystal's structure and ground state.", "The crystal's relaxation began in space group P2_1/c with 24 atoms in the primitive cell, and ended within 0.03 Å of the higher symmetry of space group Pnnm."]}, "run_times": {"this_property": ["Our DFT code, r²SCAN+rVV10 single point with density of states (24 atoms, 60 k-points, 350-point k-mesh for the density of states): 61 s on 16 vCPUs (AMD EPYC)."]}}